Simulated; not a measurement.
{"property": "cleavage with guests", "host": "Pt", "host_structure": "fcc", "plane": "(1 1 1)", "guest": "H between sites", "coverage": "3.72 per nm², which is 1 in 4 of the plane's own cells", "series": ["The cleavage of fcc Pt on (1 1 1), with guests between sites, 1 in 4 cells", "The cleavage of fcc Pt on (1 1 1), with H between sites"], "definition": "The guests lie in an ordered sheet at the cut. The work of separation is the energy to part the crystal at a cut, per unit area, and so is the sum of the two new faces' energies. The rigid one moves the two sides apart with no atom relaxed, and the traction is its slope with the opening. The relaxed work's change for each guest is the guest's energy on the new face less that in the crystal, which is the segregation energy in Rice and Wang's theory of embrittlement. A negative one weakens the crystal. The number of guests is fixed, as in a fast fracture, and every cell is neutral. The relaxed work takes them from their lowest form in the crystal to their lowest on a face, and the rigid one parts the crystal as it has relaxed around them. The rigid values are those of one cut. The cut one layer further along, or one that leaves the guests on the other half, can be weaker. Other defects of the same atoms in the crystal, such as a guest on a host atom's site, with that atom pushed out, weren't searched, and may be lower. The z axis is the plane's normal, so a slab's upper face is (1 1 1).", "method": "r²SCAN in VASP 6.6.1 (a patched build), on 28 sites that are 15.9 Å thick, in a cell of 5.57 × 5.57 Å at 60°, with about 12.5 Å of vacuum once they're apart. The learned potential PET-MAD ranked the plane's cuts, of which r²SCAN's lowest was taken, and searched the clean faces for a reconstruction in this cell. It then relaxed the guest from a grid over the faces and from just under them, and from the crystal's empty spheres near the cut, in 145 relaxations. r²SCAN relaxed the lowest forms, and every value and structure here is DFT's. In the crystal the plane's lattice and the cell's lean were held, and its height relaxed on the coarser mesh, so the traction at no opening isn't quite zero. The guest was given no moment of its own in its relaxations. Proposed forms in which a layer peels off, or a whole dense plane of a clean face slides onto other sites, were left out, since in a metastable crystal they begin another phase. The slab's middle, with 4 of its atoms, was held as in the crystal. The rest was relaxed on 25 k-points, and the energy is on 64 k-points, with Methfessel–Paxton smearing of 0.16 eV and, where its faces differ, a dipole correction. A relaxation had that only if the slab has a gap and its two vacuum levels differ by over 1 eV. The closed cell has the same points in the plane, and its cut was opened by lengthening its third vector, with fewer points along that as it opens, which can move the curve's tail by up to 3% of the work. All values are from plane waves to 600 eV and the PAW datasets Pt_sv_GW and H_GW. Stresses were corrected for the basis's Pulay stress. The clean cells were run without spin. PBEsol, RPBE and r²SCAN+rVV10 repeated the key energies, and the traction at r²SCAN's peak, as single points on its structures, strained to their own lattices, but for r²SCAN+rVV10, which is on r²SCAN's. The other functionals had the starting moments of r²SCAN's magnetic states, and tried no others. Bader's charges are from critic2. Neighbours are listed out to 3.40 Å, or to 1.22 times the nearest one's distance if that is more, and gaps are those on the k-mesh. There is no spin–orbit coupling, zero-point motion or temperature.", "known_errors": "On the cases calculated so far, the main method passed its check against published measurements, most of them taken from abstracts or at second hand: against hydrogen's measured heats of adsorption on metals, less those of solution, the sign was right in 16 of 16. The size was off by 27% (0.19 eV) at the median of 16, and typically 1.3 times the measured one, and the order was right in 96% of the pairs whose measurements differ by over 30%. In a few tests, a finer k-mesh, a thicker slab or single points in a second code, our DFT code, moved a guest's change in the relaxed work by about 0.01 eV, or under 1% of its cell's work. A harder search of 9 random cases moved none by over 0.01 eV. Those forms are included, but a face, or a guest on a site, may have a lower one too. The changes in the rigid work and the traction depend far more on the guest's form, and on how it lies to the cut: with N in AlN, two equally low forms give the first as 0.0 and −1.0 eV. ", "doubts": ["r²SCAN gives the unstrained Pt moments of up to 0.41 μB, which lower it by 3 meV an atom. It isn't a ferromagnet, so that was taken as the functional's error, and its own atoms were given no moments."], "change_in_the_relaxed_work_eV_per_guest": {"r2SCAN": -1.19, "PBEsol": -1.08, "RPBE": -1.03, "r2SCAN+rVV10": -1.21}, "agreement_on_that_change": "The methods agree on the sign. They span 0.18 eV, or 16% of their mean size.", "change_in_the_relaxed_work_percent": {"r2SCAN": -20.8, "PBEsol": -17.4, "RPBE": -23.2, "r2SCAN+rVV10": -17.1}, "change_in_the_rigid_work_eV_per_guest": {"r2SCAN": -1.02, "PBEsol": -1.01, "RPBE": -0.9, "r2SCAN+rVV10": -1.04}, "change_in_the_peak_traction_percent": {"r2SCAN": -17.4, "PBEsol": -15.2, "RPBE": -16.6, "r2SCAN+rVV10": -16.1}, "agreement_on_the_traction's_change": "The methods agree on the sign. They span 2.2 percentage points, or 13% of their mean size.", "relaxed_work_of_separation_J_per_m2": {"with_guests": {"r2SCAN": 2.7, "PBEsol": 3.07, "RPBE": 1.986, "r2SCAN+rVV10": 3.49}, "clean": {"r2SCAN": 3.41, "PBEsol": 3.72, "RPBE": 2.59, "r2SCAN+rVV10": 4.21}}, "peak_traction_GPa": {"with_guests": {"r2SCAN": 22.5, "PBEsol": 26.0, "RPBE": 19.6, "r2SCAN+rVV10": 25.1}, "clean": {"r2SCAN": 27.3, "PBEsol": 30.7, "RPBE": 23.5, "r2SCAN+rVV10": 29.9}}, "cut": {"bonds_broken_in_the_cell": "12 Pt–Pt of 2.79 Å", "outermost_atoms": "4 Pt on both faces", "gap_between_its_atomic_planes_ang": 2.27}, "perfect_crystal_r2SCAN": {"space_group": "Fm-3m (225)", "conventional_cell_to_which_the_indices_refer": {"a_ang": 3.94}, "atoms": [{"element": "Pt", "neighbours_ang": "12 Pt at 2.786", "bader_charge_e": 0.0}]}, "guest_in_the_crystal_r2SCAN": {"distance_from_the_cut's_middle_ang": 0.16, "neighbours_ang": "1 Pt at 1.759, 2 Pt at 1.781, 2 Pt at 2.374, 1 Pt at 2.403, 1 Pt at 2.828, 2 Pt at 3.257, 1 Pt at 3.352", "bader_charge_e": 0.04, "expansion_along_the_normal_ang": 0.11, "starts_on_the_coarser_mesh": [{"start": "one of the search's", "ended": "as the one given"}, {"start": "one of the search's", "energy_eV": 0.02, "distance_from_the_cut's_middle_ang": 0.47, "neighbours_ang": "3 Pt at 1.794, 3 Pt at 2.309, 1 Pt at 3.007, 3 Pt at 3.290"}, {"start": "a shake of the best", "energy_eV": 0.0}], "structure": {"cell_ang": [[5.572, 0.0, 0.0], [2.786, 4.825, 0.0], [-2.786, -1.608, 16.031]], "atoms_ang": ["Pt 1.407 0.779 1.185", "Pt 2.791 1.612 3.468", "Pt 4.182 2.428 5.754", "Pt 5.577 3.228 8.026", "Pt 6.968 4.018 10.298", "Pt 8.363 4.800 12.566", "Pt 9.717 5.606 14.848", "Pt 2.791 3.202 1.173", "Pt 4.176 4.026 3.487", "Pt 5.577 4.842 5.753", "Pt 6.969 5.643 8.030", "Pt 8.363 6.432 10.306", "Pt 9.756 7.225 12.582", "Pt 11.148 8.017 14.888", "Pt 4.175 0.779 1.185", "Pt 5.577 1.607 3.481", "Pt 6.971 2.428 5.754", "Pt 8.363 3.230 8.028", "Pt 9.757 4.018 10.298", "Pt 11.148 4.804 12.578", "Pt 12.580 5.606 14.848", "Pt 5.577 3.230 1.241", "Pt 6.978 4.026 3.487", "Pt 8.363 4.844 5.762", "Pt 9.756 5.643 8.030", "Pt 11.148 6.432 10.305", "Pt 12.540 7.225 12.582", "Pt 13.934 8.007 14.887", "H 2.791 0.545 15.882"]}}, "guest_on_a_face_r2SCAN": {"face": "upper", "height_over_the_host's_outermost_atom_ang": 1.54, "neighbours_ang": "1 Pt at 1.539, 3 Pt at 3.229, 3 Pt at 3.243", "bader_charge_e": 0.04, "work_function_eV": {"upper_face": 5.55, "lower_face": 5.74}, "starts_on_the_coarser_mesh": [{"start": "one of the search's", "energy_eV": 0.04, "face": "upper", "height_over_the_host's_outermost_atom_ang": 0.86, "neighbours_ang": "3 Pt at 1.853, 3 Pt at 3.348"}, {"start": "one of the search's", "ended": "as the one given"}, {"start": "one of the search's", "energy_eV": 0.1, "face": "upper", "height_over_the_host's_outermost_atom_ang": 0.86, "neighbours_ang": "3 Pt at 1.850, 1 Pt at 3.221, 3 Pt at 3.355"}, {"start": "a shake of the best", "energy_eV": 0.0}], "structure": {"cell_ang": [[5.572, 0.0, 0.0], [2.786, 4.825, 0.0], [0.0, 0.0, 26.1]], "atoms_ang": ["Pt 1.390 0.822 6.234", "Pt 2.783 1.617 8.549", "Pt 4.178 2.415 10.819", "Pt 5.572 3.217 13.074", "Pt 6.967 4.021 15.308", "Pt 8.366 4.830 17.620", "Pt 9.760 5.634 20.019", "Pt 2.784 3.234 6.239", "Pt 4.177 4.031 8.549", "Pt 5.570 4.828 10.811", "Pt 6.965 5.629 13.074", "Pt 8.361 6.433 15.349", "Pt 9.756 7.238 17.619", "Pt 11.150 8.049 19.911", "Pt 4.176 0.823 6.239", "Pt 5.570 1.617 8.549", "Pt 6.963 2.415 10.811", "Pt 8.357 3.217 13.074", "Pt 9.753 4.023 15.349", "Pt 11.148 4.829 17.618", "Pt 12.546 5.631 19.911", "Pt 5.568 3.234 6.239", "Pt 6.963 4.030 8.545", "Pt 8.356 4.828 10.811", "Pt 9.750 5.629 13.074", "Pt 11.144 6.433 15.350", "Pt 12.542 7.241 17.612", "Pt 13.942 8.049 19.910", "H 1.415 0.811 21.558"]}}, "clean_slab_r2SCAN": {"work_function_eV": 5.73, "largest_move_from_the_crystal's_sites_ang": 0.02}, "rigid_opening_with_guests_r2SCAN": {"columns": ["opening_ang", "energy_J_per_m2", "traction_GPa"], "rows": ["0 | 0.0 | 0.22", "0.25 | 0.295 | 19.9", "0.45 | 0.734 | 22.5", "0.65 | 1.17 | 20.4", "0.9 | 1.628 | 16.1", "1.4 | 2.228 | 8.41", "2.2 | 2.634 | 2.7", "apart | 2.807 | –"]}, "rigid_opening_clean_r2SCAN": {"columns": ["opening_ang", "energy_J_per_m2", "traction_GPa"], "rows": ["0 | 0.0 | 0.3", "0.25 | 0.335 | 23.3", "0.45 | 0.857 | 27.3", "0.65 | 1.392 | 25.3", "0.9 | 1.962 | 20.0", "1.4 | 2.712 | 10.5", "2.2 | 3.211 | 3.26", "apart | 3.417 | –"]}, "run_times": ["r²SCAN relaxation of the crystal, in VASP (1 atoms): 177 s on 16 vCPUs (AMD EPYC).", "a search of cuts and their faces on the learned potential PET-MAD (7 atoms): 94 s on 16 vCPUs (AMD EPYC).", "r²SCAN relaxation of a slab, in VASP (7 atoms): 648 s on 16 vCPUs (AMD EPYC).", "r²SCAN relaxation of a slab, from a shake, in VASP (7 atoms): 1,343 s on 16 vCPUs (AMD EPYC).", "a search of faces in a wider cell on the learned potential PET-MAD (28 atoms): 255 s on 16 vCPUs (AMD EPYC).", "r²SCAN relaxation of a slab, in VASP, 4 runs (28 to 29 atoms): 602 to 3,150 s each on 32 vCPUs (AMD EPYC, Intel Xeon).", "r²SCAN relaxation of a slab, from a shake, in VASP, 2 runs (28 to 29 atoms): 2,604 to 4,398 s each on 32 vCPUs (AMD EPYC).", "a search of a guest's sites on the learned potential PET-MAD (28 atoms): 53 s on 16 vCPUs (AMD EPYC).", "r²SCAN single point of the closed cell, in VASP, 3 runs (28 to 29 atoms): 256 to 2,404 s each on 32 vCPUs (AMD EPYC, Intel Xeon).", "r²SCAN single point of a slab, in VASP, 4 runs (28 to 29 atoms): 685 to 5,460 s each on 32 vCPUs (AMD EPYC, Intel Xeon).", "r²SCAN single point of a partly opened cut, in VASP, 12 runs (28 to 29 atoms): 735 to 2,926 s each on 32 vCPUs (AMD EPYC, Intel Xeon).", "PBEsol relaxation of the crystal, in VASP (1 atoms): 25 s on 16 vCPUs (AMD EPYC).", "PBEsol single point of the closed cell, in VASP, 2 runs (28 to 29 atoms): 328 to 1,260 s each on 32 vCPUs (AMD EPYC).", "PBEsol single point of a slab, in VASP, 4 runs (28 to 29 atoms): 361 to 2,316 s each on 32 vCPUs (AMD EPYC).", "PBEsol single point of a partly opened cut, in VASP, 2 runs (28 to 29 atoms): 390 to 2,280 s each on 32 vCPUs (AMD EPYC).", "RPBE relaxation of the crystal, in VASP (1 atoms): 25 s on 16 vCPUs (AMD EPYC).", "RPBE single point of the closed cell, in VASP, 2 runs (28 to 29 atoms): 309 to 767 s each on 32 vCPUs (AMD EPYC, Intel Xeon).", "RPBE single point of a slab, in VASP, 4 runs (28 to 29 atoms): 527 to 2,045 s each on 32 vCPUs (AMD EPYC, Intel Xeon).", "RPBE single point of a partly opened cut, in VASP, 2 runs (28 to 29 atoms): 371 to 982 s each on 32 vCPUs (AMD EPYC).", "r²SCAN+rVV10 single point of the closed cell, in VASP, 2 runs (28 to 29 atoms): 476 to 2,271 s each on 32 vCPUs (AMD EPYC, Intel Xeon).", "r²SCAN+rVV10 single point of a slab, in VASP, 4 runs (28 to 29 atoms): 836 to 4,729 s each on 32 vCPUs (AMD EPYC, Intel Xeon).", "r²SCAN+rVV10 single point of a partly opened cut, in VASP, 2 runs (28 to 29 atoms): 682 to 2,295 s each on 32 vCPUs (AMD EPYC, Intel Xeon).", "a search of a guest's sites under the faces on the learned potential PET-MAD (28 atoms): 44 s on 16 vCPUs (Intel Xeon).", "a search of a guest's sites in the crystal on the learned potential PET-MAD (28 atoms): 82 s on 16 vCPUs (Intel Xeon).", "r²SCAN relaxation of the crystal with its guest, in VASP, 2 runs (29 atoms): 1,671 to 2,093 s each on 32 vCPUs (Intel Xeon).", "r²SCAN relaxation of the crystal with its guest, from a shake, in VASP (29 atoms): 3,967 s on 32 vCPUs (Intel Xeon)."]}